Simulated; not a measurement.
{"formula": "Fr6PbF8", "space_group": "R-3", "property": "Bader charges", "method": {"name": "r²SCAN, with Bader's analysis of the density", "program": "our DFT code", "known_error": "In our tests on over 100 crystals, our DFT code's and VASP's mean charges of an element differed by 0.01 e in the median, and by about 0.3 e at most, in perchlorates, where our DFT code's match a calculation with all the electrons."}, "notes": ["A Bader charge is not an oxidation state: in a salt it's usually smaller, and in an alloy it also counts how the atoms share the space.", "Our own script averages the atoms' charges, and gives any maximum of the density on a bond between two like atoms of a non-metal or metalloid to those atoms.", "The values leave out spin–orbit coupling.", "The remaining notes are on the crystal's structure and ground state.", "Nearly all the compounds of Fr from which the hull is built are copies of like elements' compounds, so a missing competing phase is likelier than usual.", "Without spin–orbit coupling, the gap in r²SCAN of a halide of Tl or Pb is typically about 10% too narrow."], "values": {"mean_charges_e": {"Fr": 0.9, "Pb": 1.53, "F": -0.87}, "mean_basin_volumes_Å3": {"Fr": 38.9, "Pb": 21.1, "F": 17.9}}, "structure": {"cell": {"a": 8.722, "c": 18.442}, "sites": [["Fr", "18f", 0.0218, 0.4101, 0.9124], ["Pb", "3a", 0, 0, 0], ["F", "6c", 0, 0, 0.3378], ["F", "18f", 0.0109, 0.239, 0.0762]], "relaxed_in": "r²SCAN", "starting_structure": "a guess, made by putting other elements into another crystal's structure, with its cell estimated from like compounds, by learned potentials and a fit to DFT's volumes"}, "ground_state": {"method": "r²SCAN", "program": "our DFT code", "energy_above_hull_meV_per_atom": 39, "magnetic_order": "none"}, "run_times": {"this_property": ["Our DFT code, r²SCAN single point with Bader charges (15 atoms, 98 k-points): 18 s on 4 vCPUs (AMD EPYC)."]}}